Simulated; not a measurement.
{"formula": "LiLuF4", "space_group": "I4_1/a", "property": "the elastic constants, and the bulk, shear and Young's moduli", "method": {"name": "small strains, starting from the crystal as relaxed in rev-vdW-DF2", "program": "VASP 6.6.1", "run_in": "rev-vdW-DF2", "as_run": ["VASP strained the relaxed crystal, in rev-vdW-DF2."], "in_general": "The cell is strained slightly along each independent direction, its atoms are relaxed, and the elastic constants are read from the stresses, in the ground state's own method and magnetic order. The moduli are Hill's means for a dense polycrystal at 0 K. They say how a perfect crystal gives at first, and nothing of when it yields or breaks. Our DFT code, VASP or ABINIT gives the forces and stresses, and our own scripts fit the constants to them. Outside our DFT code they also relax the atoms, and they correct VASP's stress for its cutoff."}, "notes": ["VASP strained the relaxed crystal, in rev-vdW-DF2."], "structure": {"origin_choice": 2, "cell": {"a": 5.147, "c": 10.584}, "sites": [["Li", "4a", 0, 0.25, 0.125], ["Lu", "4b", 0, 0.25, 0.625], ["F", "16f", 0.167, 0.0328, 0.7941]], "relaxed_in": "rev-vdW-DF2", "starting_structure": "a guess, made by putting other elements into another crystal's structure, and relaxing or resizing it with learned potentials"}, "values": {"bulk_modulus_in_GPa": 87, "shear_modulus_in_GPa": 35, "Young's_modulus_in_GPa": 91}, "notes_on_the_results": {"notes": ["Elastic constants in GPa (atoms relaxed under strains of about 1%, x along a and y in the plane of a and b): C₁₁ = 130, C₁₂ = 54.5, C₁₃ = 63.6, C₃₃ = 169, C₄₄ = 40.0, C₆₆ = 22.8, C₁₆ = 11.7.", "A polycrystal, by Hill's mean: bulk modulus 87.1 GPa, shear modulus 34.5 GPa, Young's modulus 91.5 GPa, Poisson's ratio 0.32."]}, "run_times": {"this_calculation": ["The learned potential PET-OMat, finite-difference Hessian to precondition DFT's relaxation, 5 runs (12 atoms): 9 to 13 s each on 4 vCPUs (Intel Xeon), summing to 57 s.", "VASP, rev-vdW-DF2 relaxation in a fixed cell for the elastic constants, 5 runs (12 atoms, 128 k-points): from 1.9 min (2 steps) to 7.7 min (4 steps) on 16 vCPUs (AMD EPYC), summing to 25 min.", "Together these used 6.7 vCPU-hours."]}}